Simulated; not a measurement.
{"property": "segregation of a dopant, solute or vacancy to a planar fault", "host": "GaN", "host_structure": "wurtzite", "fault": "I1 stacking fault on (0 0 0 1)", "guest": "Cd on a site of Ga, at a charge of −1", "series": ["Guests on sites of Ga at the I1 stacking fault on (0 0 0 1) in wurtzite GaN"], "definition": "A segregation energy is that of the cell with the guest at a site, less that with it at the reference, 11.3 Å from the fault's middle. A negative one means that the fault binds the guest. The cell has a uniform background of opposite charge, and no free carriers. The record is for this charge alone, which needn't be the stable one. The fault is polar: in r²SCAN an electron's potential energy steps by −0.092 eV across it, as the height rises towards the cation face. So a negative guest lies 0.092 eV higher anywhere below the fault, until free carriers screen the step. Its energies are shifted to count from the crystal on the other side, with the repeated cell's own field taken out. Every method takes r²SCAN's step, so they agree more than they otherwise would.", "method": "r²SCAN, with plane waves and PAW, in a fixed periodic cell of 216 sites, in which the faults lie 23 Å apart and the guest 11.0 Å from its images. The learned potential PET-MAD, which knows no charge, relaxed 24 starts, with the guest or its neighbours pushed off each site. r²SCAN relaxed every atom, from each ideal site, shaken and without symmetry. The plane waves faded out smoothly about a cutoff of 510 eV, with Gaussian smearing of 0.01 eV, and energies are taken to zero width. The k-mesh was 2×2×1, shifted off Γ. The DFT code's search for lower electronic states ran on each final structure, and included magnetic ones. HSE06 and PBEsol repeated the main sites as single points on r²SCAN's structures, at 480 and 480 eV. The structures were scaled by 1.000 for PBEsol, which brings the pure host to that functional's own volume. There is no spin–orbit coupling, and no vibration or temperature. Neighbours are listed out to 2.37 Å, or to 1.22 times the nearest one's distance if that is more.", "known_errors": "No segregation energy has been checked against a measurement. Wider or longer cells moved ten guests' energies by 0.003 eV (3%) on average, and at most by 0.019. A search with about three times the starts, and harder shakes, changed one of 32 cases drawn at random by over 0.01 eV: an interstitial H, by 0.08. None of those guests had a lone pair.", "segregation_energy_on_the_site_nearest_the_fault's_middle_eV": {"r2SCAN": 0.062, "HSE06": 0.058, "PBEsol": 0.063}, "agreement": "The methods agree on the sign. They span 0.005, or 8% of their mean size.", "lowest_site_near_the_fault": {"height_ang": 4.21, "segregation_energy_eV": {"r2SCAN": -0.001, "HSE06": -0.005, "PBEsol": 0.001}}, "sites": [{"height_ang": -0.98, "segregation_energy_eV": {"r2SCAN": 0.062, "HSE06": 0.058, "PBEsol": 0.063}, "r2SCAN": {"without_the_guest": {"stacking": "cubic", "neighbours_ang": "3 N at 1.946, 1 N at 1.955", "bader_charge_e": 1.66}, "neighbours_ang": "3 N at 2.178, 1 N at 2.186", "move_off_the_site_ang": 0.02, "bader_charge_e": 1.0, "gap_on_a_mesh_that_misses_the_band_edges_eV": 2.68}}, {"height_ang": 1.62, "segregation_energy_eV": {"r2SCAN": 0.02, "HSE06": 0.013, "PBEsol": 0.015}, "r2SCAN": {"without_the_guest": {"stacking": "hexagonal", "neighbours_ang": "3 N at 1.947, 1 N at 1.953", "bader_charge_e": 1.66}, "neighbours_ang": "3 N at 2.171, 1 N at 2.188", "move_off_the_site_ang": 0.0, "bader_charge_e": 0.99, "gap_on_a_mesh_that_misses_the_band_edges_eV": 2.72}}, {"height_ang": -3.57, "segregation_energy_eV": {"r2SCAN": 0.105}, "r2SCAN": {"without_the_guest": {"stacking": "hexagonal", "neighbours_ang": "3 N at 1.946, 1 N at 1.953", "bader_charge_e": 1.67}, "neighbours_ang": "4 N at 2.179", "move_off_the_site_ang": 0.01, "bader_charge_e": 1.0, "gap_on_a_mesh_that_misses_the_band_edges_eV": 2.66}}, {"height_ang": 4.21, "segregation_energy_eV": {"r2SCAN": -0.001, "HSE06": -0.005, "PBEsol": 0.001}, "r2SCAN": {"without_the_guest": {"stacking": "hexagonal", "neighbours_ang": "3 N at 1.946, 1 N at 1.953", "bader_charge_e": 1.67}, "neighbours_ang": "3 N at 2.178, 1 N at 2.183", "move_off_the_site_ang": 0.01, "bader_charge_e": 1.01, "gap_on_a_mesh_that_misses_the_band_edges_eV": 2.75}}, {"height_ang": 9.39, "segregation_energy_eV": {"r2SCAN": 0.0}, "r2SCAN": {"without_the_guest": {"stacking": "hexagonal", "neighbours_ang": "3 N at 1.946, 1 N at 1.953", "bader_charge_e": 1.67}, "neighbours_ang": "3 N at 2.178, 1 N at 2.183", "move_off_the_site_ang": 0.01, "bader_charge_e": 1.01, "gap_on_a_mesh_that_misses_the_band_edges_eV": 2.7}}, {"height_ang": -11.35, "role": "the reference", "stands_at_eV": 0.092, "r2SCAN": {"without_the_guest": {"stacking": "hexagonal", "neighbours_ang": "3 N at 1.946, 1 N at 1.953", "bader_charge_e": 1.67}, "neighbours_ang": "3 N at 2.178, 1 N at 2.184", "move_off_the_site_ang": 0.01, "bader_charge_e": 1.01, "gap_on_a_mesh_that_misses_the_band_edges_eV": 2.67}}], "clean_fault_r2SCAN": {"energy_mJ_per_m2": 25.0, "expansion_along_the_normal_ang": 0.005, "volume_for_each_site_ang3": 11.38}, "perfect_crystal_r2SCAN": {"space_group": "P6_3mc (186)", "unstrained_cell_to_which_the_indices_refer": {"a_ang": 3.184, "b_ang": 3.184, "c_ang": 5.184, "alpha": 90.0, "beta": 90.0, "gamma": 120.0}, "bulk_modulus_at_fixed_shape_and_sites_GPa": 197, "unstrained_gap_eV": 2.37}, "structures_r2SCAN": {"about": "The atoms are those nearest the guest, in Å from it, with z along the fault's normal.", "cell_ang": [[9.551, -5.514, 0.0], [0.0, 11.029, 0.0], [-1.592, 0.919, 23.334]], "at_a_height_of_-0.98_ang": ["Cd 0.000 0.000 0.000", "N 1.776 -1.026 -0.733", "N -1.776 -1.025 -0.733", "N 0.000 2.051 -0.733", "N 0.000 0.000 2.186", "Ga 0.000 -1.848 2.609", "Ga 1.600 0.924 2.609", "Ga -1.600 0.924 2.609", "Ga 1.594 2.784 -0.028", "Ga 3.208 -0.011 -0.028", "Ga -1.614 -2.773 -0.028", "Ga 1.614 -2.773 -0.028", "Ga -3.208 -0.011 -0.028", "Ga -1.595 2.784 -0.028", "Ga 1.615 -0.932 -2.621", "Ga -1.615 -0.932 -2.621", "Ga 0.000 1.865 -2.622", "N 0.000 0.000 -3.242"], "at_the_reference": ["Cd 0.000 0.000 0.000", "N -1.777 -1.026 -0.730", "N 1.777 -1.026 -0.730", "N 0.000 2.052 -0.730", "N 0.000 0.000 2.184", "Ga -1.599 -0.923 2.612", "Ga 1.600 -0.923 2.612", "Ga 0.000 1.847 2.612", "Ga 1.591 2.786 -0.021", "Ga 3.208 -0.015 -0.021", "Ga -1.617 -2.771 -0.021", "Ga 1.617 -2.771 -0.021", "Ga -3.208 -0.015 -0.021", "Ga -1.591 2.786 -0.021", "Ga -1.614 -0.932 -2.618", "Ga 1.615 -0.932 -2.618", "Ga 0.000 1.864 -2.618", "N 0.000 0.000 -3.239"]}, "run_times": ["r²SCAN relaxation of the perfect crystal, in the DFT code (4 atoms): 12 s on 8 vCPUs (AMD EPYC).", "r²SCAN relaxation of a fault, with single points of it and of the perfect crystal, in the DFT code, 2 runs (18 to 38 atoms): 34 to 127 s each on 16 vCPUs (AMD EPYC).", "a search of a guest's sites and forms on the learned potential PET-MAD (216 atoms): 121 s on 16 vCPUs (AMD EPYC).", "r²SCAN runs of the wide cell without a guest, in the DFT code, 2 runs (216 atoms): 56 to 105 s each on 16 vCPUs (AMD EPYC, Intel Xeon).", "r²SCAN relaxation and single point of a guest at one site, in the DFT code, 6 runs (216 atoms): 325 to 765 s each on 16 vCPUs (AMD EPYC, Intel Xeon).", "HSE06 single points on r²SCAN's structures, in the DFT code (216 atoms): 4,952 s on 32 vCPUs (Intel Xeon).", "PBEsol search for the perfect crystal's volume, in the DFT code (4 atoms): 4 s on 8 vCPUs (AMD EPYC).", "PBEsol single points on r²SCAN's structures, in the DFT code, 4 runs (216 atoms): 139 to 500 s each on 16 vCPUs (AMD EPYC, Intel Xeon, Intel Xeon 6975P-C)."]}